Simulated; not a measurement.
{"reaction": "SiH4 + Cl → SiH3 + HCl", "what": "Abstraction in the gas: Cl takes H from Si.", "about": "One reaction of two uncharged molecules in the gas. The first is a precursor for atomic layer or chemical vapour deposition, a fragment of one or the product of its earlier exchanges, and the other a co-reactant, etchant, by-product or radical that it may meet. Such reactions run where doses overlap, and are only analogues of those on a surface. The reaction was listed by rule, so the same pair may react faster in another way, and its molecules may never have been made. Each is taken as a monomer, though some, such as BH3 and many of Al's, dimerise. Formulas show which atoms are joined, and no multiple bonds.", "method": {"program": "PySCF 2.15.1, in Gaussian basis sets with density fitting. Elements beyond Kr have scalar-relativistic core potentials, and lighter ones no relativity.", "search": "The learned potential OrbMol-v2 searched each molecule's shapes, conformers and spins. It sought the path from random guesses with the bonds half made, and by drawing the free molecules together, and followed each saddle down on both sides. Isomers of one complex are taken to interconvert freely.", "structures": "The lowest few forms of each molecule and the lowest path's saddles were relaxed in ωB97X-D3(BJ), in def2-TZVP with def2-SVP on C and H. So were that path's intermediates, and the reactants' complex and the deepest one where the potential binds them by over 34 kJ/mol, in one whole spin. That functional also gave the harmonic vibrations (by finite differences), the dipoles, the Mayer bond orders and the Hirshfeld charges, whose free atoms are spherical, spin-restricted Hartree–Fock ones.", "energies": "Single points on those structures in def2-TZVPD, with no counterpoise correction. ωB97M-V is the main method, and each molecule has the spin that is lowest in it. Open shells are unrestricted, and so is a singlet saddle, pair's complex or molecule with a partly filled d shell, where ωB97X-D3(BJ) finds that lower. Those states were tested for stability only in that functional, from which the others start. The d⁰ molecules of Cr, Ru and Os were tested too, unless a doubt says otherwise, but are taken as open shells only where all four functionals prefer that by 8 kJ/mol or more, since exact exchange favours it. Other singlet molecules are restricted and untested. r²SCAN has no exact exchange, and usually puts barriers too low. Spin–orbit coupling is left out, but for the levels of free O, OH and halogen atoms, which are from separate first-order PBE0 runs in our DFT code.", "CCSD(T)": "On restricted Hartree–Fock orbitals with a frozen core, in def2-TZVPP, plus MP2's change on going to def2-QZVPP. It isn't extrapolated to a complete basis. Transition metals' outer s and p shells, and the d shells of Ga to Br and In to I, are correlated in these valence bases with no counterpoise correction, which overbinds their saddles and complexes (by up to 26 kJ/mol, or 39%, in a few tests in MP2).", "thermal_terms": "Ideal gases at 1 bar, of rigid rotors with unscaled harmonic vibrations, each in one conformer. The entropy of modes under about 100 cm⁻¹ is damped by Grimme's formula. All the methods share these terms.", "rates": "Transition-state theory from the free reactants over each saddle, with Eckart's tunnelling. That is in series with their meeting, as hard spheres 5 Å across, and with the products' parting, by detailed balance with such a meeting (or for a single product, with its falling apart at kT/h). They're forward rates, in the limit of high pressure, with any complex in a steady state. An error of 10 kJ/mol changes one eightfold at 300 °C. The shared entropies' error can be tenfold too, and isn't in the spread."}, "known_errors": ["Against measurements on small molecules, ωB97M-V missed three of our five marks. Its reaction enthalpies are off by 7 kJ/mol on average (8%) in 27 cases with no transition metal, which passed, and by 20 (24%) in 14 with one, which missed. Its 16 rates of abstraction are off threefold on average, which passed. Its 12 other rates are off twentyfold, and their changes between like cases by 106%, which missed. The worst are its only two of transition metals: Ti(NMe2)4 with NH3 is ten million times too slow, for no known reason, and Fe(CO)4 with H2, which changes spin, 20,000 times too fast. Its 20 activation energies are off by 7 kJ/mol (42%), which missed. In that order CCSD(T), which lacks that Ti case, is off by 6%, 16%, elevenfold, eightfold and 21%. Four more cases have no calculated rate. Nearly all the rates are of silanes and germanes, and none is of Mo, W, Ru, Rh or Ir, nor of an exchange between centres, a silylation, an addition to an oxo or a transfer of O.", "In 47 random cases with a rate, most of them small, a separate search from other random starts gave one over ten times higher in 1 (2%), by 300,000 times, and over ten times lower in 2.", "DFT refines only the potential's lowest saddle for a stage, unless that fails. "], "molecules": {"SiH4": {"spin": "singlet", "reacting_bonds": ["Si–H 1.48 Å, order 0.96"], "charges_e": ["Si +0.29"], "dipole_D": 0.0, "symmetry_number": 12}, "Cl": {"spin": "doublet", "dipole_D": 0.0, "symmetry_number": 1}, "SiH3": {"spin": "doublet", "dipole_D": 0.01, "symmetry_number": 3}, "HCl": {"spin": "singlet", "reacting_bonds": ["Cl–H 1.28 Å, order 0.99"], "charges_e": ["Cl -0.13"], "dipole_D": 1.26, "symmetry_number": 1}}, "reaction_enthalpy_at_298_K_kJ_mol": {"ωB97M-V": -44.2, "PW6B95-D3(BJ)": -47.9, "PBE0-D3(BJ)": -56.7, "r²SCAN-D4": -61.0, "CCSD(T)": -43.9, "range": "17.1 kJ/mol, 34% of their mean size", "signs": "agree"}, "of_which_zero_point_kJ_mol": -8.5, "reaction_entropy_at_298_K_J_mol_K": 34.0, "ωB97M-V_reaction_free_energy_at_1_bar_kJ_mol": {"100 °C": -56.9, "200 °C": -60.4, "300 °C": -63.9, "400 °C": -67.3}, "paths": [{"whole_spin": "doublet", "tries": 72, "path": "The lowest found. A lower one may exist.", "stages": [{"no_barrier": "On the potential the free reactants can fall together into the products' complex with no barrier. ωB97X-D3(BJ) single points at 19 places on that approach, from +0 to -41 kJ/mol over those molecules in their lowest spins, show none over 4 kJ/mol, though one between two of them wouldn't show, and that functional and basis tend to bind more than ωB97M-V does."}]}], "rates": {"no_saddle": "The methods enter only by the reaction's free energy, so their agreement says nothing of the rate's error.", "°C": [100, 200, 300, 400], "log10_rate_constant_cm3_per_molecule_and_s": {"hard spheres": [-9.3, -9.2, -9.2, -9.1]}, "ωB97M-V_log10_chance_per_collision": [0.0, 0.0, 0.0, 0.0], "ωB97M-V_limited_at_300_°C_by": "the reactants' meeting, so this is only a ceiling, and the need to line up can make the real rate far lower"}, "run_times": ["search over shapes, conformers and spins, with the learned potential OrbMol-v2, 3 runs (2 to 5 atoms): 10 to 13 s each on 4 vCPUs (AMD EPYC, Intel Xeon).", "ωB97X-D3(BJ) relaxations and vibrations, and single points in four functionals, in PySCF, 4 runs (1 to 5 atoms): 4 to 24 s each on 4 vCPUs (AMD EPYC).", "search for a reaction's path, with the learned potential OrbMol-v2 (6 atoms): 124 s on 16 vCPUs (AMD EPYC).", "ωB97X-D3(BJ) single points along a path, in PySCF (6 atoms): 131 s on 4 vCPUs (Intel Xeon).", "CCSD(T) in a triple-zeta basis, and MP2 in that and a quadruple-zeta one, in PySCF, 4 runs (1 to 5 atoms): 4 to 38 s each on 4 vCPUs (AMD EPYC)."]}